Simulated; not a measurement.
{"formula": "Pt2HfAl", "space_group": "P6_3/mmc", "property": "plasma frequency and Fermi velocity", "method": {"name": "r²SCAN", "program": "The DFT code and BoltzTraP2 26.3.1", "known_error": "In our tests on 28 metals, its plasma frequencies missed the measured ones by 13% in the median and were mostly too high, most of all in the magnets Fe and FeSn, at 1.7 and 2.6 times the measured."}, "notes": ["BoltzTraP2 interpolated the bands from 150 irreducible k-points. The sums over the Fermi surface are at 300 K, without spin–orbit coupling. The plasma frequency is Drude's, unscreened. All electrons are taken to have one mean free path λ, which isn't calculated. Correlations that make electrons heavier are left out."], "values": {"plasma_frequency_eV": 4.25, "rms_fermi_velocity_1e5_m_per_s": 5.06, "resistivity_times_mean_free_path_1e-16_ohm_m2": 16.1, "lowest_plasma_frequency_eV": 2.73, "highest_plasma_frequency_eV": 4.84, "resistivity_times_mean_free_path_along_best_axis_1e-16_ohm_m2": 12.7, "resistivity_times_mean_free_path_along_worst_axis_1e-16_ohm_m2": 35.3}, "structure": {"cell": {"a": 4.256, "c": 8.634}, "sites": [["Hf", "2c", "1/3", "2/3", 0.25], ["Pt", "4f", "1/3", "2/3", 0.5875], ["Al", "2a", 0, 0, 0]], "relaxed_in": "r²SCAN", "starting_structure": "a guess, made by putting other elements into a known structure and scaling its cell"}, "ground_state": {"method": "r²SCAN", "program": "dft", "energy_above_hull_meV_per_atom": 0, "magnetic_order": "none"}, "notes_on_the_results": {"notes": ["The plasma frequency is 4.84 eV in the ab plane and 2.73 along c, with a root mean square of 4.25. On their own k-mesh, these sums have 0.46 states per eV and atom at the Fermi level.", "The resistivity times λ is 12.7 × 10⁻¹⁶ Ω m² in the ab plane and 35.3 along c, with a harmonic mean of 16.1."]}, "run_times": {"this_property": ["r²SCAN single point with band energies, 2 runs (8 atoms, 405 k-points): 15 s (bands at 64 k-points) and 22 s (bands at 150 k-points) on 4 vCPUs (AMD EPYC).", "r²SCAN single point with band energies (8 atoms, 405 k-points, bands at 320 k-points): 14 s on 16 vCPUs (AMD EPYC).", "BoltzTraP2, band interpolation and Boltzmann transport, 2 runs (8 atoms, 4 bands): 8 s (64 irreducible k-points) and 8 s (150 irreducible k-points) on 4 vCPUs (AMD EPYC).", "Together these used 7.3 vCPU-minutes."]}}